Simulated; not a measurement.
{"series": "On MnCl₂(10-14), one Mn atom takes one PMe₃ after another", "what_changes": "their number", "about": "These values are gathered from the members' own records, and the series may have further members that aren't given here. A pair of members is compared in the methods that have both. The methods disagree on it if two put it in opposite orders, each by more than any stated margin, and it's otherwise too close to tell if one is within that margin. Signs are counted likewise. A percentage is null where the mean size is within the margin. Agreement between methods doesn't show that they're right.", "quantities": [{"quantity": "the energy to take up the last ligand, in eV", "methods_and_checks": ["A model of a step in thermal atomic layer etching. Materials and reagents are varied systematically, so this pair needn't be a known or workable etch. Each value is the energy of its equation's right side less the left, so a large positive one is a very unfavourable step. What isn't in square brackets is a gas. Each gas is the one written molecule, though some would condense or form dimers, as those of Al and Ga do strongly. Plane-wave PAW DFT, with no zero-point terms. Learned potentials proposed the structures, r²SCAN+rVV10 converged them, and any other method is a single point on those. RPBE has no dispersion term, so can put a state that dispersion binds, as it does a large adsorbed molecule, far too high. This sort of step hasn't been checked against measurements on surfaces. With two or more ligands on the atom, one search alone can miss a far lower form. "], "members": [{"member": "1", "note": "[surface] + PMe₃ → [Mn with 1 PMe₃]. PMe₃ is trimethylphosphine.", "r²SCAN+rVV10": -1.26, "HSE06-D3(BJ)": -1.33, "rev-vdW-DF2": -1.17, "RPBE": -0.51, "ωB97M-V": -1.24}, {"member": "2", "note": "[Mn with 1 PMe₃] + PMe₃ → [Mn with 2 PMe₃]. With 2 PMe₃, 2 of the surface's own Cl have gone to new sites, and that state's energy includes this, on which the methods can differ much. PMe₃ is trimethylphosphine. By a learned potential, the surface with 2 PMe₃ on its Mn atom is metastable by about 0.6 eV.", "r²SCAN+rVV10": -0.62, "HSE06-D3(BJ)": -0.7, "rev-vdW-DF2": -0.62, "RPBE": 0.28, "ωB97M-V": -0.6}], "agreement": {"margin": 0.03, "all methods but RPBE": {"on_each_member's_sign": {"agree": 2, "disagree": 0}, "on_each_pair's_order": {"agree": 1, "disagree": 0}}, "all methods": {"on_each_member's_sign": {"agree": 1, "disagree": 1}, "on_each_pair's_order": {"agree": 1, "disagree": 0}}, "HSE06-D3(BJ) against r²SCAN+rVV10": {"on_each_member's_sign": {"agree": 2, "disagree": 0}, "on_each_pair's_order": {"agree": 1, "disagree": 0}, "mean_difference": -0.075, "mean_absolute_difference_as_percent_of_the_mean_size": 8.0, "mean_absolute_difference_in_changes_between_members_as_percent_of_their_mean_size": 1.6}, "rev-vdW-DF2 against r²SCAN+rVV10": {"on_each_member's_sign": {"agree": 2, "disagree": 0}, "on_each_pair's_order": {"agree": 1, "disagree": 0}, "mean_difference": 0.045, "mean_absolute_difference_as_percent_of_the_mean_size": 4.8, "mean_absolute_difference_in_changes_between_members_as_percent_of_their_mean_size": 14.1}, "ωB97M-V against r²SCAN+rVV10": {"on_each_member's_sign": {"agree": 2, "disagree": 0}, "on_each_pair's_order": {"agree": 1, "disagree": 0}, "mean_difference": 0.02, "mean_absolute_difference_as_percent_of_the_mean_size": 2.1, "mean_absolute_difference_in_changes_between_members_as_percent_of_their_mean_size": 0.0}, "RPBE against r²SCAN+rVV10": {"on_each_member's_sign": {"agree": 1, "disagree": 1}, "on_each_pair's_order": {"agree": 1, "disagree": 0}, "mean_difference": 0.825, "mean_absolute_difference_as_percent_of_the_mean_size": 87.8, "mean_absolute_difference_in_changes_between_members_as_percent_of_their_mean_size": 23.4}}}, {"quantity": "the energy for the atom to leave with its ligands, in eV", "methods_and_checks": ["A model of a step in thermal atomic layer etching. Materials and reagents are varied systematically, so this pair needn't be a known or workable etch. Each value is the energy of its equation's right side less the left, so a large positive one is a very unfavourable step. What isn't in square brackets is a gas. Each gas is the one written molecule, though some would condense or form dimers, as those of Al and Ga do strongly. Plane-wave PAW DFT, with no zero-point terms. Learned potentials proposed the structures, r²SCAN+rVV10 converged them, and any other method is a single point on those. RPBE has no dispersion term, so can put a state that dispersion binds, as it does a large adsorbed molecule, far too high. This sort of step hasn't been checked against measurements on surfaces. With two or more ligands on the atom, one search alone can miss a far lower form. "], "members": [{"member": "1", "note": "[Mn with 1 PMe₃] → [vacancy] + MnCl₂(PMe₃).", "r²SCAN+rVV10": 2.91, "HSE06-D3(BJ)": 3.16, "rev-vdW-DF2": 2.42, "RPBE": 0.77, "ωB97M-V": 3.2}, {"member": "2", "note": "[Mn with 2 PMe₃] → [vacancy] + MnCl₂(PMe₃)₂. With 2 PMe₃, 2 of the surface's own Cl have gone to new sites, and that state's energy includes this, on which the methods can differ much. By a learned potential, the surface with 2 PMe₃ on its Mn atom is metastable by about 0.6 eV.", "r²SCAN+rVV10": 2.43, "HSE06-D3(BJ)": 2.8, "rev-vdW-DF2": 2.04, "RPBE": -0.15, "ωB97M-V": 2.79}], "agreement": {"margin": 0.03, "all methods but RPBE": {"on_each_member's_sign": {"agree": 2, "disagree": 0}, "on_each_pair's_order": {"agree": 1, "disagree": 0}}, "all methods": {"on_each_member's_sign": {"agree": 1, "disagree": 1}, "on_each_pair's_order": {"agree": 1, "disagree": 0}}, "HSE06-D3(BJ) against r²SCAN+rVV10": {"on_each_member's_sign": {"agree": 2, "disagree": 0}, "on_each_pair's_order": {"agree": 1, "disagree": 0}, "mean_difference": 0.31, "mean_absolute_difference_as_percent_of_the_mean_size": 11.6, "mean_absolute_difference_in_changes_between_members_as_percent_of_their_mean_size": 25.0}, "rev-vdW-DF2 against r²SCAN+rVV10": {"on_each_member's_sign": {"agree": 2, "disagree": 0}, "on_each_pair's_order": {"agree": 1, "disagree": 0}, "mean_difference": -0.44, "mean_absolute_difference_as_percent_of_the_mean_size": 16.5, "mean_absolute_difference_in_changes_between_members_as_percent_of_their_mean_size": 20.8}, "ωB97M-V against r²SCAN+rVV10": {"on_each_member's_sign": {"agree": 2, "disagree": 0}, "on_each_pair's_order": {"agree": 1, "disagree": 0}, "mean_difference": 0.325, "mean_absolute_difference_as_percent_of_the_mean_size": 12.2, "mean_absolute_difference_in_changes_between_members_as_percent_of_their_mean_size": 14.6}, "RPBE against r²SCAN+rVV10": {"on_each_member's_sign": {"agree": 1, "disagree": 1}, "on_each_pair's_order": {"agree": 1, "disagree": 0}, "mean_difference": -2.36, "mean_absolute_difference_as_percent_of_the_mean_size": 88.4, "mean_absolute_difference_in_changes_between_members_as_percent_of_their_mean_size": 91.7}}}, {"quantity": "the energy of the whole removal from this site, in eV", "methods_and_checks": ["A model of a step in thermal atomic layer etching. Materials and reagents are varied systematically, so this pair needn't be a known or workable etch. Each value is the energy of its equation's right side less the left, so a large positive one is a very unfavourable step. What isn't in square brackets is a gas. Each gas is the one written molecule, though some would condense or form dimers, as those of Al and Ga do strongly. Plane-wave PAW DFT, with no zero-point terms. Learned potentials proposed the structures, r²SCAN+rVV10 converged them, and any other method is a single point on those. RPBE has no dispersion term, so can put a state that dispersion binds, as it does a large adsorbed molecule, far too high. This sort of step hasn't been checked against measurements on surfaces. With two or more ligands on the atom, one search alone can miss a far lower form. "], "members": [{"member": "1", "note": "[surface] + PMe₃ → [vacancy] + MnCl₂(PMe₃).", "r²SCAN+rVV10": 1.65, "HSE06-D3(BJ)": 1.84, "rev-vdW-DF2": 1.25, "RPBE": 0.25, "ωB97M-V": 1.96}, {"member": "2", "note": "[surface] + 2 PMe₃ → [vacancy] + MnCl₂(PMe₃)₂.", "r²SCAN+rVV10": 0.55, "HSE06-D3(BJ)": 0.77, "rev-vdW-DF2": 0.25, "RPBE": -0.38, "ωB97M-V": 0.96}], "agreement": {"margin": 0.03, "all methods but RPBE": {"on_each_member's_sign": {"agree": 2, "disagree": 0}, "on_each_pair's_order": {"agree": 1, "disagree": 0}}, "all methods": {"on_each_member's_sign": {"agree": 1, "disagree": 1}, "on_each_pair's_order": {"agree": 1, "disagree": 0}}, "HSE06-D3(BJ) against r²SCAN+rVV10": {"on_each_member's_sign": {"agree": 2, "disagree": 0}, "on_each_pair's_order": {"agree": 1, "disagree": 0}, "mean_difference": 0.205, "mean_absolute_difference_as_percent_of_the_mean_size": 18.6, "mean_absolute_difference_in_changes_between_members_as_percent_of_their_mean_size": 2.7}, "rev-vdW-DF2 against r²SCAN+rVV10": {"on_each_member's_sign": {"agree": 2, "disagree": 0}, "on_each_pair's_order": {"agree": 1, "disagree": 0}, "mean_difference": -0.35, "mean_absolute_difference_as_percent_of_the_mean_size": 31.8, "mean_absolute_difference_in_changes_between_members_as_percent_of_their_mean_size": 9.1}, "ωB97M-V against r²SCAN+rVV10": {"on_each_member's_sign": {"agree": 2, "disagree": 0}, "on_each_pair's_order": {"agree": 1, "disagree": 0}, "mean_difference": 0.36, "mean_absolute_difference_as_percent_of_the_mean_size": 32.7, "mean_absolute_difference_in_changes_between_members_as_percent_of_their_mean_size": 9.1}, "RPBE against r²SCAN+rVV10": {"on_each_member's_sign": {"agree": 1, "disagree": 1}, "on_each_pair's_order": {"agree": 1, "disagree": 0}, "mean_difference": -1.17, "mean_absolute_difference_as_percent_of_the_mean_size": 105.9, "mean_absolute_difference_in_changes_between_members_as_percent_of_their_mean_size": 42.7}}}, {"quantity": "the energy of the whole removal from the bulk crystal, in eV", "methods_and_checks": ["A model of a step in thermal atomic layer etching. Materials and reagents are varied systematically, so this pair needn't be a known or workable etch. Each value is the energy of its equation's right side less the left, so a large positive one is a very unfavourable step. What isn't in square brackets is a gas. Each gas is the one written molecule, though some would condense or form dimers, as those of Al and Ga do strongly. Plane-wave PAW DFT, with no zero-point terms. Learned potentials proposed the structures, r²SCAN+rVV10 converged them, and any other method is a single point on those. RPBE has no dispersion term, so can put a state that dispersion binds, as it does a large adsorbed molecule, far too high. This sort of step hasn't been checked against measurements on surfaces. With two or more ligands on the atom, one search alone can miss a far lower form. "], "members": [{"member": "1", "note": "[Mn's share of the crystal] + PMe₃ → MnCl₂(PMe₃).", "r²SCAN+rVV10": 1.13, "HSE06-D3(BJ)": 1.23, "rev-vdW-DF2": 0.84, "RPBE": 0.05, "ωB97M-V": 1.34}, {"member": "2", "note": "[Mn's share of the crystal] + 2 PMe₃ → MnCl₂(PMe₃)₂.", "r²SCAN+rVV10": 0.03, "HSE06-D3(BJ)": 0.17, "rev-vdW-DF2": -0.16, "RPBE": -0.58, "ωB97M-V": 0.34}], "agreement": {"margin": 0.03, "all methods but RPBE": {"on_each_member's_sign": {"agree": 1, "disagree": 1}, "on_each_pair's_order": {"agree": 1, "disagree": 0}}, "all methods": {"on_each_member's_sign": {"agree": 1, "disagree": 1}, "on_each_pair's_order": {"agree": 1, "disagree": 0}}, "HSE06-D3(BJ) against r²SCAN+rVV10": {"on_each_member's_sign": {"agree": 1, "disagree": 0, "too_close_to_tell": 1}, "on_each_pair's_order": {"agree": 1, "disagree": 0}, "mean_difference": 0.12, "mean_absolute_difference_as_percent_of_the_mean_size": 20.7, "mean_absolute_difference_in_changes_between_members_as_percent_of_their_mean_size": 3.6}, "rev-vdW-DF2 against r²SCAN+rVV10": {"on_each_member's_sign": {"agree": 1, "disagree": 0, "too_close_to_tell": 1}, "on_each_pair's_order": {"agree": 1, "disagree": 0}, "mean_difference": -0.24, "mean_absolute_difference_as_percent_of_the_mean_size": 41.4, "mean_absolute_difference_in_changes_between_members_as_percent_of_their_mean_size": 9.1}, "ωB97M-V against r²SCAN+rVV10": {"on_each_member's_sign": {"agree": 1, "disagree": 0, "too_close_to_tell": 1}, "on_each_pair's_order": {"agree": 1, "disagree": 0}, "mean_difference": 0.26, "mean_absolute_difference_as_percent_of_the_mean_size": 44.8, "mean_absolute_difference_in_changes_between_members_as_percent_of_their_mean_size": 9.1}, "RPBE against r²SCAN+rVV10": {"on_each_member's_sign": {"agree": 1, "disagree": 0, "too_close_to_tell": 1}, "on_each_pair's_order": {"agree": 1, "disagree": 0}, "mean_difference": -0.845, "mean_absolute_difference_as_percent_of_the_mean_size": 145.7, "mean_absolute_difference_in_changes_between_members_as_percent_of_their_mean_size": 42.7}}}]}